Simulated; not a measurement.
{"series": "The ideal strength of Co2Si-type crystals in shear on (0 1 0) along [0 0 1]", "what_changes": "the crystal", "about": "These values are gathered from the members' own records, and the series may have further members that aren't given here. A pair of members is compared in the methods that have both. The methods disagree on it if two put it in opposite orders, each by more than any stated margin, and it's otherwise too close to tell if one is within that margin. Signs are counted likewise. A percentage is null where the mean size is within the margin. Agreement between methods doesn't show that they're right.", "quantities": [{"quantity": "the peak stress, in GPa", "methods_and_checks": ["The ideal strength is the first peak of the true stress against the engineering strain, along a path that keeps the cell's periodicity and the symmetry that the load leaves. It is an upper bound for a crystal with no defects, and real ones usually fail far below it. Each functional followed its own path in VASP 6.6.1 (a patched build). On the cases calculated so far, the main method missed its check against published measurements, most of them taken from abstracts or at second hand: a crystal's lowest limit in shear differed from the stress at an indenter's first pop-in by 38% (1.9 GPa) at the median of 22 crystals, and was the higher in 12, and the order was right in 83% of the pairs whose measurements differ by over 30%."], "members": [{"member": "Co2Si-type Ni2Si", "r2SCAN": 6.39, "PBEsol": 6.2, "RPBE": 5.45}, {"member": "Co2Si-type Rh2Si", "note": "The functionals peak at very different strains, so they may not fail in the same way.", "r2SCAN": 9.84, "PBEsol": 11.0, "RPBE": 8.98}], "agreement": {"margin": 0.2, "all methods": {"on_each_member's_sign": {"agree": 2, "disagree": 0}, "on_each_pair's_order": {"agree": 1, "disagree": 0}}, "PBEsol against r2SCAN": {"on_each_member's_sign": {"agree": 2, "disagree": 0}, "on_each_pair's_order": {"agree": 1, "disagree": 0}, "mean_difference": 0.485, "mean_absolute_difference_as_percent_of_the_mean_size": 8.3, "mean_absolute_difference_in_changes_between_members_as_percent_of_their_mean_size": 39.1}, "RPBE against r2SCAN": {"on_each_member's_sign": {"agree": 2, "disagree": 0}, "on_each_pair's_order": {"agree": 1, "disagree": 0}, "mean_difference": -0.9, "mean_absolute_difference_as_percent_of_the_mean_size": 11.1, "mean_absolute_difference_in_changes_between_members_as_percent_of_their_mean_size": 2.3}}}, {"quantity": "the strain at the peak, in per cent", "methods_and_checks": ["The ideal strength is the first peak of the true stress against the engineering strain, along a path that keeps the cell's periodicity and the symmetry that the load leaves. It is an upper bound for a crystal with no defects, and real ones usually fail far below it. Each functional followed its own path in VASP 6.6.1 (a patched build). On the cases calculated so far, the main method missed its check against published measurements, most of them taken from abstracts or at second hand: a crystal's lowest limit in shear differed from the stress at an indenter's first pop-in by 38% (1.9 GPa) at the median of 22 crystals, and was the higher in 12, and the order was right in 83% of the pairs whose measurements differ by over 30%."], "members": [{"member": "Co2Si-type Ni2Si", "r2SCAN": 17.5, "PBEsol": 19.8, "RPBE": 17.5}, {"member": "Co2Si-type Rh2Si", "note": "The functionals peak at very different strains, so they may not fail in the same way.", "r2SCAN": 28.0, "PBEsol": 15.3, "RPBE": 24.5}], "agreement": {"margin": 2.0, "all methods": {"on_each_member's_sign": {"agree": 2, "disagree": 0}, "on_each_pair's_order": {"agree": 0, "disagree": 1}}, "PBEsol against r2SCAN": {"on_each_member's_sign": {"agree": 2, "disagree": 0}, "on_each_pair's_order": {"agree": 0, "disagree": 1}, "mean_difference": -5.2, "mean_absolute_difference_as_percent_of_the_mean_size": 33.0, "mean_absolute_difference_in_changes_between_members_as_percent_of_their_mean_size": 142.9}, "RPBE against r2SCAN": {"on_each_member's_sign": {"agree": 2, "disagree": 0}, "on_each_pair's_order": {"agree": 1, "disagree": 0}, "mean_difference": -1.75, "mean_absolute_difference_as_percent_of_the_mean_size": 7.7, "mean_absolute_difference_in_changes_between_members_as_percent_of_their_mean_size": 33.3}}}]}